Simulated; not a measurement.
{"property": "how strain changes a point defect's energies", "host": "zinc-blende AlAs", "formula": "AlAs", "defect": "Be on a site of Al paired with Be on a site of Al", "symbol": "Be_Al–Be_Al", "method": "Plane-wave PAW DFT, in a supercell of 256 sites with one k-point away from Γ, Gaussian smearing of 0.01 eV and no symmetry, at 0 K and without vibrations, dispersion or spin–orbit coupling. Each charge starts from its own lowest site, structure and spin, which a search of many sites, rebonded shapes and random moves had found in r²SCAN and HSE06, without strain and with an older build. HSE06 relaxed the atoms to 0.005 eV/Å without strain, and to 0.01 at each strain of the series. DD-r²SCAN, r²SCAN and HSEsol each moved the atoms again, without strain. Each method has its own lattice and elastic constants, and its cutoff's middle is 390 eV in HSE06, 450 eV in DD-r²SCAN, 450 eV in r²SCAN and 570 eV in HSEsol. DD-r²SCAN is a dielectric-dependent global hybrid on r²SCAN, whose 12.1% of exact exchange is the inverse of r²SCAN's optical permittivity. G₀W₀ gives only the slope of the host's gap, on r²SCAN's orbitals and lattice and among 6×6×6 k-points. Each relaxed cell was searched for lower electronic states, with an open shell's net spin held. A strained one starts from the unstrained structure and magnetic order, so another form may come lower under strain. Dipoles come from the stress less the perfect supercell's, averaged over the defect's own symmetry. Charged formation energies have Kumagai and Oba's correction, with r²SCAN's static permittivity and its slope in the strain. Their dipoles take the band edge's own slope, in place of the program's estimated offset.", "known_error": "Against measurements, and as a share of their mean size, HSE06 missed the volumes of 12 dopants in Si, Ge, GaAs and diamond by 20% on average, the pressure shifts of 16 levels in Si, Ge, GaAs and InP by 19%, and the traceless dipoles of 6 defects in Si and diamond by 26%, with every clear sign right. Most of those levels' shifts are largely the band's own. No other host was checked, and so no oxide or nitride.", "definitions": "Strain and stress are positive in tension. The conventional cell's a lies along x and its b in the plane of x and y, and tensors are listed as xx, yy, zz, yz, xz and xy. The elastic dipole is minus the formation energy's slope in the strain, with the atoms' chemical potentials fixed. The relaxation volume is that energy's slope in the pressure, where 1 Å³ is 6.24 meV/GPa. It's the crystal's change of volume at a fixed number of sites. An atom's listed neighbours are only its nearest, and may leave out bonds that are over about a tenth longer. A charged defect's values depend on where its electrons go, and have the Fermi level tied to the valence band's top unless they name the conduction band. Where a strain splits either edge, dipoles and slopes take its mean, while the series takes the highest valence state and the lowest conduction one. Under biaxial strain the crystal is a film on the named plane with a free face, and under uniaxial stress a bar along the named direction with free sides, both by linear elasticity. Slopes are for the printed orientation under each equivalent plane or direction. The series takes at each sign the one that lowers the energy most, as if the defect could turn. Each charge is oriented and turned by itself, so the difference of two charges' printed slopes needn't be a level's.", "notes": ["At the charge -2: In the search this pair lay above its separated parts at every Fermi level, so it isn't bound, and would last only while they can't move.", "r²SCAN has no value for the charge 0, since an atom moved 0.90 Å from HSE06's structure."], "host_crystal": {"space_group": "F-43m", "a_b_c_Å": {"HSE06": [5.683, 5.683, 5.683], "DD-r²SCAN": [5.668, 5.668, 5.668], "r²SCAN": [5.679, 5.679, 5.679], "HSEsol": [5.649, 5.649, 5.649]}, "volume_per_atom_Å3": {"HSE06": 22.94, "DD-r²SCAN": 22.76, "r²SCAN": 22.89, "HSEsol": 22.53}, "bulk_modulus_GPa": {"HSE06": 76, "DD-r²SCAN": 78, "r²SCAN": 76, "HSEsol": 79}, "elastic_constants_in_HSE06_GPa": {"C11": 116, "C12": 55, "C44": 57}, "band_gap_eV": {"HSE06": 2.09, "DD-r²SCAN": 2.34, "r²SCAN": 1.81, "HSEsol": 1.99}, "gap_under_pressure_meV_per_GPa": {"HSE06": -21.4, "DD-r²SCAN": -18.2, "r²SCAN": -19.6, "HSEsol": -20.1, "G₀W₀": -13.2}, "dipole_to_add_per_unit_charge_for_the_conduction_band_in_HSE06_eV": [-1.6, -1.6, -1.6, 0.0, 0.0, 0.0]}, "states": [{"charge": 0, "net_spin_μB": 0, "structure_in_HSE06": {"point_group_within_0.04_Å": "m", "in_words": "One Be has 3 As at 2.17 to 2.21 Å and 1 As at 2.60 Å, and lies 0.42 Å from a site of Al, which in the perfect crystal has 4 neighbours at a mean 2.46 Å. One Be has 3 As at 2.21 to 2.22 Å, and lies 0.56 Å from a site of Al, which in the perfect crystal has 4 neighbours at a mean 2.46 Å. The host's other largest moves are As by 0.93 Å and As by 0.41 Å.", "nearest_atoms_Å": ["Be 1.55 0.03 1.55", "Be -1.55 -0.03 -1.55", "As 0.84 -1.90 0.84", "As 2.98 1.06 0.23", "As 0.23 1.06 2.98", "As -2.58 0.99 0.12", "As 0.12 0.99 -2.58", "As -2.58 -1.71 -2.58", "As 2.75 -1.95 2.75"]}, "Bader_charges_and_volumes_in_HSE06": "Be +1.55 e and 3.0 Å³; Be +1.56 e and 3.4 Å³; the perfect host's Al +2.07 e and 7.4 Å³; the perfect host's As -2.07 e and 38.5 Å³", "elastic_dipole_eV": {"HSE06": [-8.6, -1.3, -8.6, -3.0, -4.0, -3.0], "DD-r²SCAN": [-8.5, -1.1, -8.5, -2.9, -4.2, -2.9], "HSEsol": [-9.0, -1.7, -9.0, -2.8, -4.3, -2.8]}, "relaxation_volume_Å3": {"HSE06": -13.0, "DD-r²SCAN": -12.4, "HSEsol": -13.3}, "slopes_of_the_formation_energy": {"meV_per_%_of_biaxial_strain": {"(0 0 1), (1 0 0)": {"HSE06": 17, "DD-r²SCAN": 15, "HSEsol": 18}, "(0 1 0)": {"HSE06": 160, "DD-r²SCAN": 160, "HSEsol": 162}}, "meV_per_%_of_strain_under_uniaxial_stress": {"[1 1 0], [0 1 1]": {"HSE06": 39, "DD-r²SCAN": 37, "HSEsol": 37}, "[1 -1 0], [0 1 -1]": {"HSE06": -23, "DD-r²SCAN": -22, "HSEsol": -20}, "[1 0 -1]": {"HSE06": 38, "DD-r²SCAN": 37, "HSEsol": 35}, "[1 0 1]": {"HSE06": 118, "DD-r²SCAN": 121, "HSEsol": 123}}}}, {"charge": -1, "net_spin_μB": 1, "structure_in_HSE06": {"point_group_within_0.04_Å": "m", "in_words": "One Be has 4 As at 2.28 to 2.35 Å, and lies on a site of Al, which in the perfect crystal has 4 neighbours at a mean 2.46 Å. One Be has 3 As at 2.26 to 2.28 Å and 1 As at 2.56 Å, and lies on a site of Al, which in the perfect crystal has 4 neighbours at a mean 2.46 Å. The largest moments, in μB, are 0.31 on As.", "nearest_atoms_Å": ["Be 1.43 0.00 1.43", "Be -1.43 0.00 -1.43", "As -2.69 1.25 -0.02", "As -0.02 1.25 -2.69", "As 2.80 1.27 0.13", "As 0.13 1.27 2.80", "As -2.68 -1.42 -2.68", "As 0.11 -1.37 0.11", "As 2.76 -1.41 2.76"]}, "Bader_charges_and_volumes_in_HSE06": "Be +1.54 e and 3.0 Å³; Be +1.53 e and 3.3 Å³", "elastic_dipole_eV": {"HSE06": [-10.1, -9.1, -10.1, 1.2, -2.0, 1.2], "DD-r²SCAN": [-9.5, -8.5, -9.5, 1.1, -1.8, 1.1], "r²SCAN": [-10.3, -8.7, -10.3, 1.2, -2.9, 1.2], "HSEsol": [-10.8, -9.6, -10.8, 1.5, -2.5, 1.5]}, "relaxation_volume_Å3": {"HSE06": -20.8, "DD-r²SCAN": -18.9, "r²SCAN": -20.8, "HSEsol": -21.2}, "relaxation_volume_with_the_Fermi_level_at_the_conduction_band_Å3": {"HSE06": -17.3, "DD-r²SCAN": -16.0, "r²SCAN": -17.6, "HSEsol": -18.0}, "slopes_of_the_formation_energy": {"meV_per_%_of_biaxial_strain": {"(0 0 1), (1 0 0)": {"HSE06": 96, "DD-r²SCAN": 90, "r²SCAN": 93, "HSEsol": 97}, "(0 1 0)": {"HSE06": 116, "DD-r²SCAN": 109, "r²SCAN": 124, "HSEsol": 122}}, "meV_per_%_of_strain_under_uniaxial_stress": {"[1 1 0], [0 1 1]": {"HSE06": 34, "DD-r²SCAN": 33, "r²SCAN": 33, "HSEsol": 32}, "[1 -1 0], [0 1 -1]": {"HSE06": 59, "DD-r²SCAN": 55, "r²SCAN": 58, "HSEsol": 63}, "[1 0 -1]": {"HSE06": 36, "DD-r²SCAN": 36, "r²SCAN": 32, "HSEsol": 34}, "[1 0 1]": {"HSE06": 77, "DD-r²SCAN": 72, "r²SCAN": 90, "HSEsol": 85}}}}, {"charge": -2, "net_spin_μB": 0, "structure_in_HSE06": {"point_group_within_0.04_Å": "mm2", "in_words": "One Be has 4 As at 2.29 to 2.32 Å, and lies on a site of Al, which in the perfect crystal has 4 neighbours at a mean 2.46 Å. A second has the same distances.", "nearest_atoms_Å": ["Be 0.00 1.38 1.38", "Be 0.00 -1.38 -1.38", "As -1.21 0.00 0.00", "As 1.35 2.74 0.09", "As 1.35 -0.09 -2.74", "As 1.35 0.09 2.74", "As 1.35 -2.74 -0.09", "As -1.30 -2.73 -2.73", "As -1.30 2.73 2.73"]}, "Bader_charges_and_volumes_in_HSE06": "Be +1.55 e and 3.0 Å³; Be +1.55 e and 3.0 Å³", "elastic_dipole_eV": {"HSE06": [-10.0, -10.0, -10.0, -0.1, 0.0, 0.0], "DD-r²SCAN": [-9.6, -9.6, -9.6, -0.1, 0.0, 0.0], "r²SCAN": [-9.6, -9.6, -9.6, -0.1, 0.0, 0.0], "HSEsol": [-10.3, -10.3, -10.3, -0.1, 0.0, 0.0]}, "relaxation_volume_Å3": {"HSE06": -21.2, "DD-r²SCAN": -19.7, "r²SCAN": -20.3, "HSEsol": -21.0}, "relaxation_volume_with_the_Fermi_level_at_the_conduction_band_Å3": {"HSE06": -14.3, "DD-r²SCAN": -13.8, "r²SCAN": -14.0, "HSEsol": -14.5}, "slopes_of_the_formation_energy": {"meV_per_%_of_biaxial_strain": {"(0 0 1), (0 1 0), (1 0 0)": {"HSE06": 105, "DD-r²SCAN": 100, "r²SCAN": 101, "HSEsol": 104}}, "meV_per_%_of_strain_under_uniaxial_stress": {"[1 1 0], [1 -1 0], [1 0 -1], [0 1 1], [0 1 -1], [1 0 1]": {"HSE06": 51, "DD-r²SCAN": 49, "r²SCAN": 50, "HSEsol": 51}}}}], "levels": [{"transition": "(0/-1)", "above_the_valence_band_eV": {"HSE06": 0.33, "DD-r²SCAN": 0.33, "HSEsol": 0.28}, "growth_of_its_distance_from_the_valence_band_meV_per_GPa": {"HSE06": -48, "DD-r²SCAN": -40, "HSEsol": -49}, "growth_of_its_distance_from_the_conduction_band_meV_per_GPa": {"HSE06": 27, "DD-r²SCAN": 22, "HSEsol": 29}}, {"transition": "(-1/-2)", "above_the_valence_band_eV": {"HSE06": 0.42, "DD-r²SCAN": 0.54, "r²SCAN": 0.35, "HSEsol": 0.41}, "growth_of_its_distance_from_the_valence_band_meV_per_GPa": {"HSE06": -3, "DD-r²SCAN": -5, "r²SCAN": 3, "HSEsol": 1}, "growth_of_its_distance_from_the_conduction_band_meV_per_GPa": {"HSE06": -19, "DD-r²SCAN": -13, "r²SCAN": -23, "HSEsol": -21}}], "agreement_of_the_methods": "Each of the defect's volumes and slopes has 3 to 4 methods. Of the 23 that aren't close to zero, they differ on the sign of 1 (the shift of (-1/-2) from the valence band), and their range is a median 11% of the largest size. They differ on the order of the charges' volumes.", "series_in_HSE06": {"hydrostatic_pressure": {"volume_change_%": [-1.5, 0.0, 1.5], "pressure_GPa": [1.17, 0.0, -1.1], "band_gap_eV": [2.066, 2.091, 2.114], "charge_0": {"change_in_formation_energy_meV": [-98, 0, 87], "mean_distance_from_Be_to_its_3_nearest_As_Å": [2.194, 2.205, 2.216]}, "charge_-1": {"change_in_formation_energy_meV": [-153, 0, 135], "mean_distance_from_Be_to_its_4_nearest_As_Å": [2.291, 2.305, 2.315], "mean_distance_from_Be_to_its_3_nearest_As_Å": [2.261, 2.269, 2.266]}, "charge_-2": {"change_in_formation_energy_meV": [-156, 0, 144], "mean_distance_from_Be_to_its_4_nearest_As_Å": [2.293, 2.308, 2.324]}, "(0/-1)_above_the_valence_band_eV": [0.27, 0.325, 0.374], "(-1/-2)_above_the_valence_band_eV": [0.42, 0.423, 0.432]}, "biaxial_strain_on_(0 0 1)_unless_another_is_named": {"strain_%": [-2.0, -1.0, 0.0, 1.0, 2.0], "stress_GPa": [-2.53, -1.23, 0.0, 1.15, 2.24], "volume_change_per_unit_strain": 1.05, "band_gap_eV": [1.918, 2.006, 2.091, 1.98, 1.877], "rise_of_the_valence_top_beyond_its_mean_slope_meV": [76, 36, 0, 65, 129], "what_spin–orbit_coupling_would_add_to_that_rise_meV": [1, 0, 0, -27, -43], "charge_0": {"plane": ["(0 1 0)", "(0 1 0)", null, "(0 0 1)", "(0 0 1)"], "change_in_formation_energy_meV": [-354, -168, 0, 10, 9], "mean_distance_from_Be_to_its_3_nearest_As_Å": [2.188, 2.197, 2.205, 2.212, 2.22]}, "charge_-1": {"plane": ["(0 1 0)", "(0 1 0)", null, "(0 0 1)", "(0 0 1)"], "change_in_formation_energy_meV": [-367, -169, 0, 21, 31], "mean_distance_from_Be_to_its_4_nearest_As_Å": [2.295, 2.305, 2.305, 2.317, 2.338], "mean_distance_from_Be_to_its_3_nearest_As_Å": [2.272, 2.28, 2.269, 2.279, 2.313]}, "charge_-2": {"change_in_formation_energy_meV": [-368, -178, 0, -27, -54], "mean_distance_from_Be_to_its_4_nearest_As_Å": [2.287, 2.298, 2.308, 2.319, 2.331]}, "(0/-1)_above_the_valence_band_eV": [0.312, 0.324, 0.325, 0.336, 0.347], "(-1/-2)_above_the_valence_band_eV": [0.423, 0.415, 0.423, 0.375, 0.339], "notes": ["At +2%, the two levels of the charge -1 are in reverse order, so it isn't stable at any Fermi level there."]}, "uniaxial_stress_along_[1 1 0]_unless_another_is_named": {"strain_%": [-1.0, 0.0, 1.0], "stress_GPa": [-1.19, 0.0, 1.14], "volume_change_per_unit_strain": 0.51, "band_gap_eV": [2.005, 2.091, 2.03], "rise_of_the_valence_top_beyond_its_mean_slope_meV": [62, 0, 31], "what_spin–orbit_coupling_would_add_to_that_rise_meV": [-25, 0, -3], "charge_0": {"direction": ["[1 0 1]", null, "[1 -1 0]"], "change_in_formation_energy_meV": [-125, 0, -30], "mean_distance_from_Be_to_its_3_nearest_As_Å": [2.204, 2.205, 2.205]}, "charge_-1": {"direction": ["[1 0 1]", null, "[1 1 0]"], "change_in_formation_energy_meV": [-154, 0, 3], "mean_distance_from_Be_to_its_4_nearest_As_Å": [2.31, 2.305, 2.311], "mean_distance_from_Be_to_its_3_nearest_As_Å": [2.288, 2.269, 2.277]}, "charge_-2": {"direction": ["[0 1 1]", null, "[0 1 -1]"], "change_in_formation_energy_meV": [-176, 0, -13], "mean_distance_from_Be_to_its_4_nearest_As_Å": [2.303, 2.308, 2.314]}, "(0/-1)_above_the_valence_band_eV": [0.297, 0.325, 0.358], "(-1/-2)_above_the_valence_band_eV": [0.401, 0.423, 0.407]}}, "run_times": ["HSE06 relaxation and search for lower states of the perfect supercell, in the DFT code (256 atoms): 62 s on one H200.", "HSE06 relaxation and search for lower states, in the DFT code, 3 runs (256 atoms): 70 to 85 s each on one H100.", "HSE06 relaxations and searches for lower states under strain of the perfect supercell, in the DFT code, 5 runs (256 atoms): 112 to 215 s each on one H200.", "HSE06 relaxations and searches for lower states under strain of the perfect supercell, in the DFT code, 3 runs (256 atoms): 128 to 140 s each on one H100.", "HSE06 relaxations and searches for lower states under strain, in the DFT code, 3 runs (256 atoms): 492 to 627 s each on one H100.", "DD-r²SCAN relaxation and search for lower states of the perfect supercell, in the DFT code (256 atoms): 93 s on one H100.", "DD-r²SCAN relaxation and search for lower states, in the DFT code, 3 runs (256 atoms): 97 to 113 s each on one H100.", "r²SCAN relaxation and search for lower states of the perfect supercell, in the DFT code (256 atoms): 180 s on 32 vCPUs (AMD EPYC).", "r²SCAN relaxation and search for lower states, in the DFT code, 3 runs (256 atoms): 327 to 891 s each on 32 vCPUs (AMD EPYC 9755, Intel Xeon 6975P-C).", "HSEsol relaxation and search for lower states of the perfect supercell, in the DFT code (256 atoms): 145 s on one H100.", "HSEsol relaxation and search for lower states, in the DFT code, 3 runs (256 atoms): 116 to 136 s each on one H100."]}